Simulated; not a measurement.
{"property": "segregation of a dopant, solute or vacancy to a planar fault", "host": "Ir", "host_structure": "fcc", "fault": "top of the slip by 1/6[1 1 -2] on (1 1 1)", "guest": "Al on a site of Ir", "series": ["Guests on sites of Ir at the top of the slip by 1/6[1 1 -2] on (1 1 1) in fcc Ir"], "definition": "A segregation energy is that of the cell with the guest at a site, less that with it at the reference, 10.0 Å from the fault's middle. A negative one means that the fault binds the guest. The crystal has slipped by 0.58 of the vector, where its energy is highest, so a negative one lowers the barrier to slip.", "method": "r²SCAN, with plane waves and PAW, in a fixed periodic cell of 120 sites, in which the faults lie 22 Å apart and the guest 9.4 Å from its images. The learned potential PET-MAD, which knows no charge, relaxed 15 starts, with the guest or its neighbours pushed off each site. r²SCAN relaxed every atom, from each ideal site, keeping each start's symmetry, with each atomic plane's centre held sideways. The plane waves faded out smoothly about a cutoff of 570 eV, with Gaussian smearing of 0.2 eV, and energies are taken to zero width. It was relaxed on 4×4×1 k-points, and its energy is on 7×7×2. The DFT code's search for lower electronic states ran on each final structure, on the coarser mesh, and included magnetic ones. PBEsol and RPBE repeated the main sites as single points on r²SCAN's structures, at 330 and 330 eV. The structures were scaled by 0.996 for PBEsol and 1.011 for RPBE, which brings the pure host to that functional's own volume. There is no spin–orbit coupling, and no vibration or temperature. Neighbours are listed out to 3.32 Å, or to 1.22 times the nearest one's distance if that is more.", "known_errors": "These segregation energies haven't been checked against measurements. Wider or longer cells, or denser k-meshes, moved the energies of ten substitutional solutes in nonmagnetic elemental metals by 0.005 eV (5%) on average, and at most by 0.02. Larger cells weren't tried in compounds. A search with three times the starts and no symmetry changed one of 13 cases drawn at random, none of them an interstitial, by over 0.01 eV. That was Ni in TiN, by 0.06, which can leave its site in several directions. A metal's expansion is an estimate, corrected by the finer mesh's stress and a guessed stiffness, and can differ by 0.05 Å from its relaxed structure's.", "segregation_energy_on_the_site_nearest_the_fault's_middle_eV": {"r2SCAN": -0.081, "PBEsol": -0.106, "RPBE": -0.088}, "agreement": "The methods agree on the sign. They span 0.025, or 27% of their mean size.", "lowest_site_near_the_fault": {"height_ang": -3.37, "segregation_energy_eV": {"r2SCAN": -0.103, "PBEsol": -0.084, "RPBE": -0.083}}, "sites": [{"height_ang": -1.16, "segregation_energy_eV": {"r2SCAN": -0.081, "PBEsol": -0.106, "RPBE": -0.088}, "r2SCAN": {"without_the_guest": {"neighbours_ang": "2 Ir at 2.695, 3 Ir at 2.707, 6 Ir at 2.719, 1 Ir at 3.220", "bader_charge_e": -0.02}, "neighbours_ang": "2 Ir at 2.658, 2 Ir at 2.692, 2 Ir at 2.706, 2 Ir at 2.714, 2 Ir at 2.730, 1 Ir at 2.753, 1 Ir at 3.182", "move_off_the_site_ang": 0.04, "bader_charge_e": 2.28, "segregation_on_the_coarser_mesh_eV": -0.061}}, {"height_ang": -3.37, "segregation_energy_eV": {"r2SCAN": -0.103, "PBEsol": -0.084, "RPBE": -0.083}, "r2SCAN": {"without_the_guest": {"neighbours_ang": "3 Ir at 2.707, 9 Ir at 2.718", "bader_charge_e": 0.02}, "neighbours_ang": "2 Ir at 2.676, 1 Ir at 2.692, 5 Ir at 2.702, 1 Ir at 2.705, 3 Ir at 2.728", "move_off_the_site_ang": 0.02, "bader_charge_e": 2.33, "segregation_on_the_coarser_mesh_eV": -0.098}}, {"height_ang": -5.58, "segregation_energy_eV": {"r2SCAN": 0.053}, "r2SCAN": {"without_the_guest": {"neighbours_ang": "12 Ir at 2.718", "bader_charge_e": 0.0}, "neighbours_ang": "4 Ir at 2.701, 3 Ir at 2.707, 5 Ir at 2.713", "move_off_the_site_ang": 0.01, "bader_charge_e": 2.32, "segregation_on_the_coarser_mesh_eV": 0.057}}, {"height_ang": -7.8, "segregation_energy_eV": {"r2SCAN": 0.017}, "r2SCAN": {"without_the_guest": {"neighbours_ang": "12 Ir at 2.719", "bader_charge_e": 0.0}, "neighbours_ang": "6 Ir at 2.704, 5 Ir at 2.713, 1 Ir at 2.717", "move_off_the_site_ang": 0.0, "bader_charge_e": 2.32, "segregation_on_the_coarser_mesh_eV": 0.022}}, {"height_ang": -10.02, "role": "the reference", "stands_at_eV": 0.0, "r2SCAN": {"without_the_guest": {"neighbours_ang": "12 Ir at 2.719", "bader_charge_e": 0.0}, "neighbours_ang": "6 Ir at 2.703, 6 Ir at 2.713", "move_off_the_site_ang": 0.0, "bader_charge_e": 2.32}}], "change_in_the_fault's_energy_for_each_percent_of_those_sites_mJ_per_m2": {"about": "It's an estimate for dilute guests spread at random, with no segregation. One part sums the energies on the 6 atomic planes of Ir nearest the fault, and is uncertain by about 2.6, from the reference alone. The other is from the fault's own stress, as each per cent changes the lattice by −0.016%, taken as alike along all axes.", "r2SCAN": -6.5, "its_parts": {"from_the_sites": -6.6, "from_the_lattice": 0.0}}, "relaxation_volume_at_the_reference_from_the_cell's_pressure_r2SCAN_ang3": -0.7, "clean_fault_r2SCAN": {"energy_mJ_per_m2": 730, "expansion_along_the_normal_ang": 0.07, "volume_for_each_site_ang3": 14.26}, "perfect_crystal_r2SCAN": {"space_group": "Fm-3m (225)", "unstrained_cell_to_which_the_indices_refer": {"a_ang": 3.845, "b_ang": 3.845, "c_ang": 3.845, "alpha": 90.0, "beta": 90.0, "gamma": 90.0}, "bulk_modulus_at_fixed_shape_and_sites_GPa": 377}, "structures_r2SCAN": {"about": "The atoms are those nearest the guest, in Å from it, with z along the fault's normal.", "cell_ang": [[8.157, -4.709, 0.0], [0.0, 9.419, 0.0], [-0.571, 1.24, 22.269]], "at_a_height_of_-1.16_ang": ["Al 0.000 0.000 0.000", "Ir -0.577 1.250 2.272", "Ir 0.793 -1.126 2.274", "Ir 1.342 2.334 -0.027", "Ir 2.692 -0.004 -0.027", "Ir -1.351 -2.343 -0.045", "Ir -2.707 0.002 -0.047", "Ir 1.340 -0.784 -2.226", "Ir -0.011 1.554 -2.226", "Ir 1.342 -2.377 -0.049", "Ir -1.389 2.350 -0.049", "Ir -1.367 -0.789 -2.255", "Ir -1.935 -1.117 2.265", "Ir 2.131 1.229 2.288", "Ir 2.700 1.559 -2.228", "Ir -0.007 -3.139 -2.238", "Ir -2.722 1.563 -2.239", "Ir -0.582 -3.478 2.281", "Ir -3.303 1.237 2.281", "Ir 3.497 -1.119 2.284", "Ir 0.780 3.590 2.283", "Ir -0.579 -0.334 4.469", "Ir 2.132 -3.473 2.281", "Ir -1.942 3.582 2.282", "Ir -0.013 4.700 -0.039", "Ir 4.063 -2.363 -0.038", "Ir 4.073 2.351 -0.034", "Ir 4.066 -0.793 -2.237", "Ir -1.365 3.921 -2.242", "Ir 2.712 -3.143 -2.242"], "at_the_reference": ["Al 0.000 0.000 0.000", "Ir 1.351 2.340 -0.001", "Ir -1.352 -2.340 0.000", "Ir 2.703 0.000 -0.001", "Ir 1.352 -2.342 0.001", "Ir -2.704 0.000 0.000", "Ir -1.353 2.342 -0.001", "Ir 1.354 -0.781 -2.217", "Ir -0.001 -1.566 2.215", "Ir -1.355 0.782 2.216", "Ir -1.355 -0.783 -2.217", "Ir 0.000 1.565 -2.216", "Ir 1.356 0.783 2.217", "Ir 2.713 -1.567 2.213", "Ir 2.713 1.566 -2.213", "Ir -2.714 -1.567 2.213", "Ir 0.000 -3.133 -2.213", "Ir -2.713 1.566 -2.214", "Ir -0.001 3.133 2.212", "Ir 1.358 0.784 -4.438", "Ir 2.721 3.137 2.216", "Ir 4.077 -0.789 -2.217", "Ir 0.000 -1.568 -4.439", "Ir -4.078 0.790 2.215", "Ir 0.000 1.568 4.439", "Ir -2.722 -3.137 -2.218", "Ir -1.359 -0.784 4.439", "Ir 1.356 -3.927 2.216", "Ir 2.722 -3.138 -2.217", "Ir -2.723 3.137 2.216"]}, "run_times": ["r²SCAN relaxation of the perfect crystal, in the DFT code (1 atoms): 14 s on 8 vCPUs (AMD EPYC).", "r²SCAN single points of the perfect crystal, in the DFT code (10 atoms): 239 s on 8 vCPUs (AMD EPYC).", "r²SCAN relaxations and single points along a slip, in the DFT code, 2 runs (10 atoms): 245 to 1,993 s each on 16 vCPUs (AMD EPYC).", "a search of a guest's sites and forms on the learned potential PET-MAD (120 atoms): 41 s on 16 vCPUs (AMD EPYC).", "r²SCAN runs of the wide cell without a guest, in the DFT code, 2 runs (120 atoms): 214 to 1,418 s each on 16 vCPUs (AMD EPYC).", "r²SCAN relaxation and single point of a guest at one site, in the DFT code, 5 runs (120 atoms): 1,063 to 1,595 s each on 32 vCPUs (AMD EPYC).", "PBEsol search for the perfect crystal's volume, in the DFT code (1 atoms): 5 s on 8 vCPUs (AMD EPYC).", "PBEsol single points on r²SCAN's structures, in the DFT code, 3 runs (120 atoms): 741 to 1,769 s each on 16 vCPUs (AMD EPYC, Intel Xeon).", "RPBE search for the perfect crystal's volume, in the DFT code (1 atoms): 4 s on 8 vCPUs (AMD EPYC).", "RPBE single points on r²SCAN's structures, in the DFT code, 3 runs (120 atoms): 688 to 926 s each on 16 vCPUs (Intel Xeon)."]}